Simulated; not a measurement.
{"material": "P-31m Ta₂N(11-2-1) on F-43m LiAlSi(110)", "family": "metals on semiconductors and insulators", "design": {"substrate": "LiAlSi", "film": "Ta2N", "fit": 1}, "method": "One abrupt interface between two stoichiometric slabs in vacuum, at 0 K, with the film strained to the substrate. Indices are on the axes of each space group's standard setting. Each crystal was relaxed beforehand in r²SCAN+rVV10 in VASP. The learned potential PET-MAD ranked its faces and endings, and with D3 chose the arrangement, and but for magnetic metals and some other magnets set the film's thinning and inner displacements and each slab's far face, which DFT holds as they are. r²SCAN+rVV10 in our DFT code (PAW, 480 eV, dipole correction) relaxed up to 6 Å on each side of the interface, and the same atoms of each slab alone, for up to three pairs of endings. The values are those of the pair with the highest work of separation less the cost of its two cuts, which is the potential's less what the bare slabs gain in DFT. Band edges are those of the unstrained bulk crystals in HSE06, plus any spin–orbit shift from r²SCAN in VASP, lined up by the atoms' potentials in each slab's middle, and followed to the interface along any field there.", "check_against_measurements": {"summary": "The barriers were compared with published measurements on 249 pairs, whatever face was measured and with a pair's two barriers related by its measured gap, and were 0.45 eV off for electrons and 0.53 for holes (root mean square), with the largest misses on wide gaps. Their differences between two substrates under one metal beat predicting none, though for electrons only narrowly without the gaps of over 5 eV, but those between two metals on one substrate didn't: they were 0.44 eV off against 0.38, though 70% of those measured at 0.2 eV or more had the right sign. The works were compared with those of 62 pairs, mostly from liquid drops on ceramics or glass and then raised by 28% (the median by which the solid metals' calculated surface energies exceed their liquids' measured surface tensions), and were 0.76 J/m² too high on average, most of all on nitrides, SiC and diamond, and their differences were worse than predicting none (1.04 against 0.54 J/m²). The dipole is unchecked. Where two metals' barriers were calculated to differ by 0.65 eV or more, the measured difference was typically a third of that, so a ranking of metals is the calculation's, and may not hold in real contacts. The 25 electron barriers that were calculated at 0.6 eV or less, with 1.5 eV or more for holes, were 0.5 eV too low on average. About a fifth of the library was added after this comparison: most of its magnets, ordered alloys and semimetals, every crystal of over 24 atoms, and those with Pr, Nd or a noble gas. Eleven electron barriers with those metals, seven of them Cr's, were then 0.77 eV off, or 0.43 without Cr on BN, which was 2.2 eV too low. Three more were stopped unfinished.", "properties": {"electron barrier": {"bar": "missed, with an error in a change of substrate of 0.63 eV, against a bar of 0.40 and 1.31 for predicting no change", "least_change_taken_as_resolved": "0.65 eV"}, "hole barrier": {"bar": "missed, with an error in a change of substrate of 0.80 eV, against a bar of 0.40 and 1.71 for predicting no change", "least_change_taken_as_resolved": "0.8 eV"}}, "failed": {"a barrier's change between two metals on one substrate": "an error of 0.44 eV, against a bar of 0.40 and 0.38 for predicting no change", "work of separation": "an error in a change of 1.04 J/m², against a bar of 0.45 and 0.54 for predicting no change"}}, "known_limit": "Against measurements of liquid metals on crystals with a gap, this method's works of separation did worse than predicting no change. They are those of ideal, clean faces, and can be many times the measured ones, above all on diamond, SiC and nitrides. Our DFT code often warns that a k-mesh, which is shifted off Γ, lacks the crystal's symmetry. For 107 bulk crystals with that warning, the HSE06 gaps were within 0.1 eV of VASP's. Its effect on the slabs is untested.", "warnings": ["Nothing tests how far the two crystals would react in time, or whether this interface could be grown. Other faces, endings or oxygen contents can give very different values."], "caution": "Some of these results are doubtful; see the notes after them.", "substrate": {"formula": "LiAlSi", "space_group": "F-43m", "lattice_lengths_A": [5.909, 5.909, 5.909], "face": "(110)", "cells_in_the_ending": 1, "outer_planes_before_relaxing": "LiAlSi, LiAlSi at 2.1 Å", "on_the_relaxed_bare_face": "each element's outermost atom lies at a depth of 0.0 Å for Li, 0.3 Å for Si and 0.8 Å for Al", "hse06_gap_eV": 0.46, "r2scan_rvv10_gap_without_spin_orbit_coupling_eV": 0.27, "spin_orbit_coupling_included": false, "bare_ionisation_energy_eV": 4.07, "bare_electron_affinity_eV": 3.61}, "film": {"formula": "Ta2N", "space_group": "P-31m", "lattice_lengths_A": [5.279, 5.279, 4.923], "face": "(11-2-1)", "cells_in_the_ending": 1, "outer_planes_before_relaxing": "Ta₃N₂, Ta₃ at 0.4 Å, N at 1.3 Å, Ta₃N₂ at 2.4 Å", "on_the_relaxed_bare_face": "each element's outermost atom lies at a depth of 0.0 Å for N and 0.2 Å for Ta", "note": "The lattice lengths are the unstrained crystal's, and the bare levels the strained film's.", "bare_work_function_eV": 4.28}, "fit": "2 cells of Ta₂N(11-2-1) on 4 of LiAlSi(110), with [1-21-3] along [1-1-2], in 98.7 Å² and 222 atoms; the film is strained by +0.8% and −4.1% in the plane and +1.4% along its normal", "values": {"electron_barrier_eV": 0.25, "hole_barrier_eV": 0.22, "work_of_separation_J_per_m2": 2.4, "shortest_distance_across_A": 2.09, "interface_dipole_eV": 0.43}, "standard_errors": {"electron_barrier_eV": 0.2, "hole_barrier_eV": 0.2, "interface_dipole_eV": 0.2}, "definitions": {"electron_barrier_eV": "The substrate's conduction edge less the Fermi level.", "hole_barrier_eV": "The Fermi level less the substrate's valence edge.", "work_of_separation_J_per_m2": "The energy to part the interface into two relaxed slabs, with the film still strained.", "shortest_distance_across_A": "The shortest distance between an atom of the substrate and one of the film.", "interface_dipole_eV": "How far joining raises the film's levels against the substrate's, from where a common vacuum level puts them.", "standard_errors": "Rough allowances for tied endings, a field in a slab, charge in r²SCAN's bands or a semimetal's gap on the k-mesh. They aren't statistical, and leave out the method's own error."}, "search": ["the learned potential PET-MAD, with D3's dispersion, relaxed 32 placings of 2 pairs of endings, and has a work of separation of 2.71 J/m² for this one", "LiAlSi ends, before relaxing and in one cell of its face, in LiAlSi, LiAlSi at 2.1 Å", "Ta₂N ends, before relaxing and in one cell of its face, in Ta₃N₂, Ta₃ at 0.4 Å, N at 1.3 Å, Ta₃N₂ at 2.4 Å"], "other_endings": ["in the same DFT with Ta₂N ending in N, Ta₃N₂ at 1.1 Å, Ta₃ at 1.3 Å, N at 2.3 Å, which ranks 0.21 J/m² behind: electron barrier 0.36 eV, hole barrier 0.10 eV, dipole +0.19 eV and work of separation 2.20 J/m², with a bare work function of 4.16 eV for Ta₂N and N–Si nearest across (its joined cell's furthest atom, of Li, moved 1.75 Å; less sure, for charge in r²SCAN's own bands and a rearranged joined cell)"], "bonding": "shortest distance across 2.09 Å (N–Al, the film's atom first); contacts within 1.17 times their covalent radii and 0.7 Å of both atoms' shortest: N–Al 1.0 per nm² at 2.09 Å, N–Li 2.0 per nm² at 2.12–2.20 Å, Ta–Si 11.1 per nm² at 2.57–3.06 Å, Ta–Li 11.1 per nm² at 2.76–3.39 Å, Ta–Al 8.1 per nm² at 2.76–2.90 Å", "structure": {"cell_A": [[4.178, 5.909, 0.0], [-12.534, 5.909, 0.0], [0.0, 0.0, 48.0]], "symbols": "Li Al Si Li Al Si Li Al Si Li Al Si Li Al Si Li Al Si Li Al Si Li Al Si Li Al Si Li Al Si Li Al Si Li Al Si Li Al Si Li Al Si Li Al Si Li Al Si Li Al Si Li Al Si Li Al Si Li Al Si Li Al Si Li Al Si Li Al Si Li Al Si Li Al Si Li Al Si Li Al Si Li Al Si Li Al Si Li Al Si Li Al Si Li Al Si Li Al Si Li Al Si Li Al Si Li Al Si Li Al Si Li Al Si Li Al Si Li Al Si Li Al Si Li Al Si Li Al Si Li Al Si N Ta Ta Ta N N Ta Ta Ta N Ta Ta Ta N N Ta Ta Ta N Ta Ta Ta N N Ta Ta Ta N Ta Ta Ta N N Ta Ta Ta N Ta Ta Ta N N Ta Ta Ta N Ta Ta Ta N N Ta Ta Ta N Ta Ta Ta N N Ta Ta Ta N Ta Ta Ta N N Ta Ta Ta N Ta Ta Ta N N Ta Ta Ta N Ta Ta Ta N N Ta Ta Ta", "substrate_atoms": 132, "positions_from_the_learned_potential_A": [[-8.35, 6.07, 7.03], [-4.18, 9.25, 7.82], [-6.27, 10.38, 7.28], [-6.27, 8.83, 9.48], [-10.44, 5.86, 9.39], [-4.17, 7.34, 9.42], [-8.36, 5.91, 11.52], [-8.35, 8.87, 11.51], [-6.27, 10.35, 11.53], [-6.27, 8.86, 13.6], [-6.27, 5.91, 13.6], [-8.36, 7.39, 13.6], [-8.36, 5.91, 15.68], [-8.36, 8.86, 15.68], [-6.27, 10.34, 15.68], [-6.27, 8.86, 17.77], [-6.27, 5.91, 17.77], [-8.36, 7.39, 17.77], [-8.36, 5.91, 19.86], [-4.18, 8.86, 19.86], [-6.27, 10.34, 19.86], [-6.27, 8.86, 21.95], [-10.45, 5.91, 21.95], [-4.18, 7.39, 21.95], [-8.37, 5.88, 24.05], [-8.3, 8.83, 24.07], [-6.25, 10.28, 24.07], [-6.31, 8.49, 27.82], [-6.16, 6.02, 26.15], [-8.3, 7.33, 26.12], [-8.34, 5.84, 28.4], [-9.03, 8.42, 28.28], [-11.0, 5.31, 28.48], [-4.18, 6.07, 7.03], [-4.18, 3.34, 7.82], [-6.27, 4.47, 7.28], [-2.09, 8.83, 9.48], [-6.26, 5.86, 9.39], [0.0, 7.34, 9.42], [-4.18, 5.91, 11.52], [-4.18, 8.87, 11.51], [-6.27, 4.44, 11.53], [-2.09, 8.86, 13.6], [-2.09, 5.91, 13.6], [-4.18, 7.39, 13.6], [-4.18, 5.91, 15.68], [-4.18, 8.86, 15.68], [-6.27, 4.43, 15.68], [-6.27, 2.95, 17.77], [-2.09, 5.91, 17.77], [-4.18, 7.39, 17.77], [-4.18, 5.91, 19.86], [-4.18, 2.95, 19.86], [-6.27, 4.43, 19.86], [-2.09, 8.86, 21.95], [-6.27, 5.91, 21.95], [-0.0, 7.39, 21.95], [-4.2, 5.97, 24.05], [-4.16, 8.88, 24.08], [-6.24, 4.47, 24.03], [-6.21, 3.15, 26.13], [-2.11, 6.08, 25.86], [-4.14, 7.52, 26.21], [-3.04, 5.93, 28.48], [-3.6, 8.85, 28.51], [-5.83, 4.8, 28.37], [0.0, 0.16, 7.03], [-8.35, 9.25, 7.82], [2.09, 4.47, 7.28], [-10.44, 8.83, 9.48], [2.09, 5.86, 9.39], [-8.35, 7.34, 9.42], [0.0, 0.01, 11.52], [0.0, 2.97, 11.51], [2.09, 4.44, 11.53], [2.09, 2.95, 13.6], [-10.45, 5.91, 13.6], [-0.0, 1.48, 13.6], [-8.36, 11.82, 15.68], [-0.0, 2.95, 15.68], [2.09, 4.43, 15.68], [2.09, 2.95, 17.77], [-10.45, 5.91, 17.77], [-0.0, 1.48, 17.77], [0.0, 0.0, 19.86], [-8.36, 8.86, 19.86], [2.09, 4.43, 19.86], [2.09, 2.95, 21.95], [2.09, 5.91, 21.95], [-8.36, 7.39, 21.95], [-8.32, 11.73, 23.98], [-0.05, 2.94, 24.03], [2.08, 4.4, 23.96], [-10.47, 8.7, 25.87], [-10.49, 5.87, 26.09], [-0.06, 1.39, 26.02], [2.89, 6.4, 28.56], [0.53, 2.35, 28.26], [1.93, 4.3, 27.8], [0.0, 6.07, 7.03], [0.0, 3.34, 7.82], [-2.09, 4.47, 7.28], [-2.09, 2.92, 9.48], [-2.08, 5.86, 9.39], [0.0, 1.43, 9.42], [0.0, 5.91, 11.52], [-4.18, 2.97, 11.51], [-2.09, 4.44, 11.53], [-2.09, 2.95, 13.6], [2.09, 5.91, 13.6], [-0.0, 7.39, 13.6], [-0.0, 5.91, 15.68], [-4.18, 2.95, 15.68], [-2.09, 4.43, 15.68], [-2.09, 2.95, 17.77], [2.09, 5.91, 17.77], [-0.0, 7.39, 17.77], [-0.0, 5.91, 19.86], [-0.0, 2.95, 19.86], [-2.09, 4.43, 19.86], [-2.09, 2.95, 21.95], [-2.09, 5.91, 21.95], [-0.0, 1.48, 21.95], [-0.02, 5.87, 23.99], [-4.19, 2.97, 24.03], [-2.13, 4.42, 24.01], [-2.07, 3.12, 26.35], [2.04, 5.9, 25.94], [-0.01, 7.37, 26.06], [-0.36, 5.3, 28.02], [-4.8, 2.41, 28.33], [-2.15, 3.14, 28.98], [0.33, 3.84, 40.97], [-7.67, 6.28, 40.13], [-8.4, 9.22, 40.02], [-0.74, 0.41, 40.07], [-9.44, 7.35, 40.13], [-8.75, 4.43, 40.19], [-10.5, 5.5, 39.72], [-5.64, 8.44, 39.87], [1.31, 2.5, 39.84], [-8.15, 10.9, 38.77], [2.55, 4.44, 37.87], [-8.61, 4.45, 37.83], [-9.29, 7.38, 37.82], [-5.49, 8.46, 37.66], [1.48, 2.57, 37.66], [-0.3, 3.65, 37.48], [0.42, 0.71, 37.45], [-7.23, 9.55, 37.45], [-8.34, 6.08, 36.46], [-10.13, 5.57, 35.47], [1.72, 2.63, 35.47], [-5.24, 8.53, 35.48], [-11.89, 6.66, 35.27], [-7.01, 9.61, 35.28], [-8.78, 10.7, 35.09], [-8.09, 7.73, 35.08], [-1.13, 1.82, 35.09], [1.97, 4.28, 34.11], [0.18, 3.75, 33.14], [-6.8, 9.66, 33.1], [-11.66, 6.69, 33.11], [-7.86, 7.77, 32.89], [-0.89, 1.9, 32.95], [-8.94, 5.92, 32.69], [2.22, 5.92, 32.74], [-9.63, 8.88, 32.74], [-10.73, 5.39, 31.7], [-8.36, 10.79, 30.74], [-0.66, 1.97, 30.83], [-7.65, 7.89, 30.74], [2.43, 5.99, 30.54], [-9.45, 8.96, 30.6], [1.34, 4.14, 30.37], [-10.47, 7.09, 30.35], [-5.61, 9.91, 30.37], [-5.94, 6.8, 40.97], [-1.4, 3.32, 40.13], [-2.14, 6.27, 40.02], [-7.0, 3.36, 40.07], [-3.17, 4.4, 40.13], [-2.48, 1.47, 40.19], [-4.23, 2.54, 39.72], [0.63, 5.49, 39.87], [-4.96, 5.45, 39.84], [-1.88, 7.95, 38.77], [-3.72, 7.39, 37.87], [-2.34, 1.49, 37.83], [-3.02, 4.43, 37.82], [0.78, 5.51, 37.66], [-4.79, 5.53, 37.66], [-6.57, 6.61, 37.48], [-5.84, 3.66, 37.45], [-0.97, 6.59, 37.45], [-2.07, 3.13, 36.46], [-3.86, 2.61, 35.47], [-4.55, 5.58, 35.47], [1.03, 5.57, 35.48], [-5.63, 3.71, 35.27], [-0.74, 6.66, 35.29], [-2.51, 7.74, 35.09], [-1.83, 4.78, 35.1], [-7.41, 4.78, 35.08], [-4.31, 7.21, 34.11], [-6.09, 6.69, 33.08], [-0.52, 6.72, 33.12], [-5.41, 3.74, 33.12], [-1.59, 4.83, 32.92], [-7.18, 4.84, 32.92], [-2.68, 2.96, 32.76], [-4.07, 8.86, 32.76], [-3.37, 5.91, 32.73], [-4.48, 2.45, 31.74], [-2.12, 7.79, 30.76], [-7.0, 4.82, 30.77], [-1.37, 4.93, 30.82], [-3.89, 8.83, 30.58], [-3.2, 5.96, 30.53], [-5.0, 6.98, 30.38], [-4.21, 4.12, 30.42], [0.69, 7.06, 30.43]], "relaxed_positions_A": [[-8.35, 6.07, 7.03], [-4.18, 9.25, 7.82], [-6.27, 10.38, 7.28], [-6.27, 8.83, 9.48], [-10.44, 5.86, 9.39], [-4.17, 7.34, 9.42], [-8.36, 5.91, 11.52], [-8.35, 8.87, 11.51], [-6.27, 10.35, 11.53], [-6.27, 8.86, 13.6], [-6.27, 5.91, 13.6], [-8.36, 7.39, 13.6], [-8.36, 5.91, 15.68], [-8.36, 8.86, 15.68], [-6.27, 10.34, 15.68], [-6.27, 8.86, 17.77], [-6.27, 5.91, 17.77], [-8.36, 7.39, 17.77], [-8.36, 5.91, 19.86], [-4.18, 8.86, 19.86], [-6.27, 10.34, 19.86], [-6.27, 8.86, 21.95], [-10.45, 5.91, 21.95], [-4.18, 7.39, 21.95], [-8.38, 5.86, 24.02], [-8.3, 8.82, 24.06], [-6.26, 10.27, 24.07], [-6.26, 8.43, 27.79], [-6.16, 5.98, 26.15], [-8.3, 7.28, 26.1], [-8.28, 5.8, 28.44], [-8.98, 8.27, 28.27], [-10.91, 5.32, 28.49], [-4.18, 6.07, 7.03], [-4.18, 3.34, 7.82], [-6.27, 4.47, 7.28], [-2.09, 8.83, 9.48], [-6.26, 5.86, 9.39], [0.0, 7.34, 9.42], [-4.18, 5.91, 11.52], [-4.18, 8.87, 11.51], [-6.27, 4.44, 11.53], [-2.09, 8.86, 13.6], [-2.09, 5.91, 13.6], [-4.18, 7.39, 13.6], [-4.18, 5.91, 15.68], [-4.18, 8.86, 15.68], [-6.27, 4.43, 15.68], [-6.27, 2.95, 17.77], [-2.09, 5.91, 17.77], [-4.18, 7.39, 17.77], [-4.18, 5.91, 19.86], [-4.18, 2.95, 19.86], [-6.27, 4.43, 19.86], [-2.09, 8.86, 21.95], [-6.27, 5.91, 21.95], [0.0, 7.39, 21.95], [-4.21, 5.96, 24.02], [-4.15, 8.87, 24.06], [-6.24, 4.46, 24.05], [-6.23, 3.15, 26.15], [-2.12, 6.13, 25.8], [-4.14, 7.51, 26.23], [-3.09, 5.92, 28.47], [-3.62, 8.86, 28.55], [-5.83, 4.84, 28.43], [0.0, 0.16, 7.03], [-8.35, 9.25, 7.82], [2.09, 4.47, 7.28], [-10.44, 8.83, 9.48], [2.09, 5.86, 9.39], [-8.35, 7.34, 9.42], [0.0, 0.01, 11.52], [0.0, 2.97, 11.51], [2.09, 4.44, 11.53], [2.09, 2.95, 13.6], [-10.45, 5.91, 13.6], [0.0, 1.48, 13.6], [-8.36, 11.82, 15.68], [0.0, 2.95, 15.68], [2.09, 4.43, 15.68], [2.09, 2.95, 17.77], [-10.45, 5.91, 17.77], [0.0, 1.48, 17.77], [0.0, 0.0, 19.86], [-8.36, 8.86, 19.86], [2.09, 4.43, 19.86], [2.09, 2.95, 21.95], [2.09, 5.91, 21.95], [-8.36, 7.39, 21.95], [-8.31, 11.77, 24.01], [-0.02, 2.96, 24.05], [2.1, 4.42, 23.98], [-10.4, 8.75, 25.91], [-10.49, 5.87, 26.09], [-0.01, 1.46, 26.09], [2.82, 6.6, 28.53], [0.66, 2.39, 28.33], [2.21, 4.34, 27.96], [0.0, 6.07, 7.03], [0.0, 3.34, 7.82], [-2.09, 4.47, 7.28], [-2.09, 2.92, 9.48], [-2.08, 5.86, 9.39], [0.0, 1.43, 9.42], [0.0, 5.91, 11.52], [-4.18, 2.97, 11.51], [-2.09, 4.44, 11.53], [-2.09, 2.95, 13.6], [2.09, 5.91, 13.6], [0.0, 7.39, 13.6], [0.0, 5.91, 15.68], [-4.18, 2.95, 15.68], [-2.09, 4.43, 15.68], [-2.09, 2.95, 17.77], [2.09, 5.91, 17.77], [0.0, 7.39, 17.77], [0.0, 5.91, 19.86], [0.0, 2.95, 19.86], [-2.09, 4.43, 19.86], [-2.09, 2.95, 21.95], [-2.09, 5.91, 21.95], [0.0, 1.48, 21.95], [0.01, 5.88, 24.0], [-4.2, 2.96, 24.03], [-2.12, 4.4, 24.04], [-2.08, 3.1, 26.37], [2.1, 5.89, 26.0], [-0.01, 7.36, 26.16], [-0.21, 5.32, 28.05], [-4.89, 2.41, 28.39], [-2.17, 3.17, 29.09], [0.27, 3.84, 41.02], [-7.73, 6.27, 40.17], [-8.46, 9.22, 40.07], [-0.8, 0.4, 40.11], [-9.5, 7.35, 40.17], [-8.81, 4.43, 40.23], [-10.56, 5.5, 39.76], [-5.7, 8.44, 39.92], [1.24, 2.5, 39.88], [-8.21, 10.9, 38.82], [2.49, 4.44, 37.92], [-8.67, 4.44, 37.88], [-9.35, 7.38, 37.87], [-5.55, 8.46, 37.71], [1.42, 2.57, 37.71], [-0.36, 3.65, 37.52], [0.36, 0.71, 37.5], [-7.3, 9.55, 37.5], [-8.4, 6.08, 36.5], [-10.19, 5.57, 35.52], [1.66, 2.62, 35.52], [-5.3, 8.53, 35.53], [-11.95, 6.66, 35.3], [-7.07, 9.61, 35.31], [-8.83, 10.71, 35.14], [-8.16, 7.73, 35.15], [-1.19, 1.84, 35.14], [1.92, 4.28, 34.17], [0.13, 3.76, 33.22], [-6.85, 9.68, 33.13], [-11.68, 6.71, 33.15], [-7.91, 7.78, 32.96], [-0.93, 1.91, 32.99], [-9.0, 5.92, 32.77], [2.18, 5.93, 32.79], [-9.68, 8.9, 32.78], [-10.78, 5.39, 31.72], [-8.4, 10.78, 30.65], [-0.65, 1.97, 30.88], [-7.69, 7.89, 30.82], [2.41, 6.05, 30.63], [-9.51, 8.95, 30.69], [1.32, 4.22, 30.48], [-10.44, 7.06, 30.4], [-5.65, 9.9, 30.4], [-6.0, 6.8, 41.02], [-1.46, 3.32, 40.17], [-2.2, 6.27, 40.07], [-7.06, 3.36, 40.11], [-3.23, 4.4, 40.17], [-2.55, 1.47, 40.23], [-4.29, 2.54, 39.76], [0.57, 5.49, 39.92], [-5.02, 5.45, 39.88], [-1.94, 7.94, 38.82], [-3.78, 7.39, 37.92], [-2.41, 1.49, 37.88], [-3.09, 4.43, 37.87], [0.72, 5.51, 37.71], [-4.85, 5.53, 37.71], [-6.63, 6.61, 37.52], [-5.9, 3.66, 37.5], [-1.03, 6.59, 37.5], [-2.13, 3.13, 36.5], [-3.92, 2.61, 35.52], [-4.61, 5.58, 35.52], [0.96, 5.57, 35.53], [-5.69, 3.71, 35.32], [-0.81, 6.66, 35.33], [-2.58, 7.76, 35.14], [-1.89, 4.79, 35.15], [-7.47, 4.79, 35.14], [-4.35, 7.23, 34.16], [-6.14, 6.71, 33.18], [-0.56, 6.75, 33.17], [-5.44, 3.77, 33.17], [-1.64, 4.84, 32.99], [-7.22, 4.86, 32.99], [-2.71, 2.98, 32.83], [-4.11, 8.88, 32.8], [-3.41, 5.94, 32.78], [-4.52, 2.47, 31.81], [-2.13, 7.8, 30.79], [-7.0, 4.85, 30.86], [-1.36, 4.95, 30.89], [-3.89, 8.87, 30.62], [-3.2, 5.98, 30.58], [-5.03, 6.99, 30.45], [-4.24, 4.13, 30.48], [0.66, 7.12, 30.47]], "largest_force_eV_per_A": 0.075}, "notes_on_the_results": {"warnings": ["The Fermi level has reached r²SCAN's own valence band, whose carriers hold it back, so the barriers are less sure. The edges are read just behind the relaxed atoms.", "The joined cell has rearranged, moving an atom of Li in LiAlSi by 1.7 Å, and another search could end elsewhere."]}, "run_times": ["structure search with the learned potential PET-MAD and D3 (222 atoms): 514 s on 16 vCPUs (AMD EPYC).", "r²SCAN+rVV10 potentials and edges of a bulk crystal in our DFT code (3 atoms): 9 s on 16 vCPUs (Intel Xeon).", "HSE06 band edges of a bulk crystal in our DFT code (3 atoms): 5 s on 16 vCPUs (AMD EPYC).", "r²SCAN+rVV10 relaxation of a slab in our DFT code, 5 runs (90 to 222 atoms): 99 to 606 s each on 16 vCPUs (AMD EPYC, Intel Xeon).", "r²SCAN+rVV10 single point of a slab in our DFT code, 2 runs (222 atoms): 264 to 351 s each on 60 vCPUs (AMD EPYC, Intel Xeon).", "r²SCAN+rVV10 single point of a slab in our DFT code, 3 runs (90 to 132 atoms): 86 to 366 s each on 16 vCPUs (AMD EPYC, Intel Xeon)."]}